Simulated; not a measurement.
{"formula": "MgSb2Se4", "space_group": "C2/m", "property": "band gap", "method": {"name": "HSE06, without phonons or spin–orbit coupling, but for the values that name the coupling", "program": "dft", "known_error": "In our tests on 150 semiconductors to which it gave 1 to 4 eV, HSE06 missed the measured gap by 0.3 eV on average, and was up to about 1 eV too narrow in ionic ones."}, "notes": ["The change that spin–orbit coupling makes to the gap is from HSE06 made self-consistent with it.", "In our tests on 16 gaps under 4 eV, HSE06 with the coupling was 0.2 eV narrower than measured on average, and it can be 1 eV narrower in an ionic crystal.", "Coordinates of k are in the reciprocal axes of the conventional cell."], "structure": {"cell": {"a": 13.222, "b": 3.961, "c": 7.781, "beta": 103.13}, "sites": [["Mg", "2a", 0, 0, 0], ["Sb", "4i", 0.2646, 0, 0.7604], ["Se", "4i", 0.1194, 0, 0.3365], ["Se", "4i", 0.3784, 0, 0.0831]], "relaxed_in": "r²SCAN+rVV10", "starting_structure": "a guess, made by putting other elements into another crystal's structure, and relaxing or resizing it with learned potentials"}, "values": {"band_gap_eV": 1.27, "gap_type": "indirect", "valence_top_at": "zone-boundary point k = (0, 0, 0.5)", "conduction_bottom_at": "zone-boundary point k = (1, 0, 0)", "least_direct_gap_eV": 1.55, "least_direct_gap_at": "zone-boundary point k = (1, 0, 0)", "band_gap_with_spin_orbit_eV": 1.21, "least_direct_gap_with_spin_orbit_eV": 1.48}, "ground_state": {"method": "r²SCAN+rVV10", "program": "dft", "energy_above_hull_meV_per_atom": 9, "band_gap_eV": 0.93, "band_gap_with_spin_orbit_eV": 0.88, "magnetic_order": "none"}, "run_times": {"this_property": ["HSE06 single point with band energies, 2 runs (7 atoms): 15 s (25 k-points, bands at 3 k-points) and 32 s (80 k-points, bands at 2 k-points) on 16 vCPUs (AMD EPYC).", "HSE06+SOC single point with band energies (7 atoms, 25 k-points, bands at 3 k-points): 88 s on 16 vCPUs (AMD EPYC).", "Together these used 36 vCPU-minutes."]}}